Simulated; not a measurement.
{"material": "Fd-3m TiW(110) [bcc (110)] on Pm-3m Ca₃PN(110)", "family": "metals on semiconductors and insulators", "design": {"substrate": "Ca3PN", "film": "TiW", "fit": 1}, "method": "One abrupt interface between two stoichiometric slabs in vacuum, at 0 K, with the film strained to the substrate. Indices are on the axes of each space group's standard setting. Each crystal was relaxed beforehand in r²SCAN+rVV10 in VASP. The learned potential PET-MAD ranked its faces and endings, and with D3 chose the arrangement, and but for magnetic metals and some other magnets set the film's thinning and inner displacements and each slab's far face, which DFT holds as they are. r²SCAN+rVV10 in our DFT code (PAW, 480 eV, dipole correction) relaxed up to 6 Å on each side of the interface, and the same atoms of each slab alone, for up to three pairs of endings. The values are those of the pair with the highest work of separation less the cost of its two cuts, which is the potential's less what the bare slabs gain in DFT. Band edges are those of the unstrained bulk crystals in HSE06, plus any spin–orbit shift from r²SCAN in VASP, lined up by the atoms' potentials in each slab's middle, and followed to the interface along any field there.", "check_against_measurements": {"summary": "The barriers were compared with published measurements on 249 pairs, whatever face was measured and with a pair's two barriers related by its measured gap, and were 0.45 eV off for electrons and 0.53 for holes (root mean square), with the largest misses on wide gaps. Their differences between two substrates under one metal beat predicting none, though for electrons only narrowly without the gaps of over 5 eV, but those between two metals on one substrate didn't: they were 0.44 eV off against 0.38, though 70% of those measured at 0.2 eV or more had the right sign. The works were compared with those of 62 pairs, mostly from liquid drops on ceramics or glass and then raised by 28% (the median by which the solid metals' calculated surface energies exceed their liquids' measured surface tensions), and were 0.76 J/m² too high on average, most of all on nitrides, SiC and diamond, and their differences were worse than predicting none (1.04 against 0.54 J/m²). The dipole is unchecked. Where two metals' barriers were calculated to differ by 0.65 eV or more, the measured difference was typically a third of that, so a ranking of metals is the calculation's, and may not hold in real contacts. The 25 electron barriers that were calculated at 0.6 eV or less, with 1.5 eV or more for holes, were 0.5 eV too low on average. About a fifth of the library was added after this comparison: most of its magnets, ordered alloys and semimetals, every crystal of over 24 atoms, and those with Pr, Nd or a noble gas. Eleven electron barriers with those metals, seven of them Cr's, were then 0.77 eV off, or 0.43 without Cr on BN, which was 2.2 eV too low. Three more were stopped unfinished.", "properties": {"electron barrier": {"bar": "missed, with an error in a change of substrate of 0.63 eV, against a bar of 0.40 and 1.31 for predicting no change", "least_change_taken_as_resolved": "0.65 eV"}, "hole barrier": {"bar": "missed, with an error in a change of substrate of 0.80 eV, against a bar of 0.40 and 1.71 for predicting no change", "least_change_taken_as_resolved": "0.8 eV"}}, "failed": {"a barrier's change between two metals on one substrate": "an error of 0.44 eV, against a bar of 0.40 and 0.38 for predicting no change", "work of separation": "an error in a change of 1.04 J/m², against a bar of 0.45 and 0.54 for predicting no change"}}, "known_limit": "Against measurements of liquid metals on crystals with a gap, this method's works of separation did worse than predicting no change. They are those of ideal, clean faces, and can be many times the measured ones, above all on diamond, SiC and nitrides.", "warnings": ["TiW is a small ordered cell, which stands for a crystal whose mixed atoms are usually disordered.", "Nothing tests how far the two crystals would react in time, or whether this interface could be grown. Other faces, endings or oxygen contents can give very different values."], "caution": "Some of these results are doubtful; see the notes after them.", "substrate": {"formula": "Ca3PN", "space_group": "Pm-3m", "lattice_lengths_A": [4.697, 4.697, 4.697], "face": "(110)", "cells_in_the_ending": 1, "outer_planes_before_relaxing": "Ca, CaPN at 1.7 Å (the cut goes through a plane of Ca₂, and leaves it partly filled, with Ca)", "on_the_relaxed_bare_face": "each element's outermost atom lies at a depth of 0.0 Å for Ca, 1.0 Å for N and 1.3 Å for P", "hse06_gap_eV": 1.62, "r2scan_rvv10_gap_without_spin_orbit_coupling_eV": 1.11, "spin_orbit_coupling_included": false, "bare_ionisation_energy_eV": 2.2, "bare_electron_affinity_eV": 0.58}, "film": {"formula": "TiW", "space_group": "Fd-3m", "lattice_lengths_A": [6.341, 6.341, 6.341], "face": "(110)", "cells_in_the_ending": 1, "outer_planes_before_relaxing": "Ti₂W₂, Ti₂W₂ at 2.2 Å", "on_the_relaxed_bare_face": "each element's outermost atom lies at a depth of 0.0 Å for Ti and 0.1 Å for W", "note": "The lattice lengths are the unstrained crystal's, and the bare levels the strained film's.", "bare_work_function_eV": 4.58}, "fit": "1 cell of TiW(110) on 1 of Ca₃PN(110), with [1-10] along [001], in 31.2 Å² and 59 atoms; the film is strained by +4.8% and +4.8% in the plane and −5.2% along its normal", "values": {"electron_barrier_eV": 0.32, "hole_barrier_eV": 1.29, "work_of_separation_J_per_m2": 1.71, "shortest_distance_across_A": 1.91, "interface_dipole_eV": 3.67}, "standard_errors": {"electron_barrier_eV": 0.06, "hole_barrier_eV": 0.06, "interface_dipole_eV": 0.06}, "definitions": {"electron_barrier_eV": "The substrate's conduction edge less the Fermi level.", "hole_barrier_eV": "The Fermi level less the substrate's valence edge.", "work_of_separation_J_per_m2": "The energy to part the interface into two relaxed slabs, with the film still strained.", "shortest_distance_across_A": "The shortest distance between an atom of the substrate and one of the film.", "interface_dipole_eV": "How far joining raises the film's levels against the substrate's, from where a common vacuum level puts them.", "standard_errors": "Rough allowances for tied endings, a field in a slab, charge in r²SCAN's bands or a semimetal's gap on the k-mesh. They aren't statistical, and leave out the method's own error."}, "search": ["the learned potential PET-MAD, with D3's dispersion, relaxed 32 placings, and has a work of separation of 1.74 J/m² for this one", "Ca₃PN ends, before relaxing and in one cell of its face, in Ca, CaPN at 1.7 Å (the cut goes through a plane of Ca₂, and leaves it partly filled, with Ca)", "TiW ends, before relaxing and in one cell of its face, in Ti₂W₂, Ti₂W₂ at 2.2 Å", "TiW's indices are on its ordered cell's axes, and its (110) is the (110) face of its parent bcc"], "other_endings": [], "bonding": "shortest distance across 1.91 Å (Ti–N, the film's atom first); contacts within 1.17 times their covalent radii and 0.7 Å of both atoms' shortest: Ti–N 3.2 per nm² at 1.91 Å, W–Ca 6.4 per nm² at 2.73–3.48 Å, Ti–Ca 3.2 per nm² at 3.69 Å", "structure": {"cell_A": [[4.697, 0.0, 0.0], [0.0, 6.643, 0.0], [0.0, 0.0, 50.4]], "symbols": "Ca Ca P N Ca Ca Ca P N Ca Ca Ca P N Ca Ca Ca P N Ca Ca Ca P N Ca Ca Ca P N Ca Ca Ca P N Ca Ti Ti W W Ti Ti W W Ti Ti W W Ti Ti W W Ti Ti W W Ti Ti W W", "substrate_atoms": 35, "positions_from_the_learned_potential_A": [[2.34, 5.43, 7.66], [4.69, 3.08, 8.7], [4.69, 6.52, 9.01], [2.34, 3.47, 8.72], [2.35, 1.42, 10.18], [2.35, 4.7, 10.69], [4.7, 0.04, 12.09], [4.69, 3.27, 12.15], [2.35, 6.62, 12.08], [2.35, 4.98, 13.73], [2.35, 1.66, 13.73], [0.0, 3.32, 15.39], [0.0, 0.0, 15.39], [2.35, 3.32, 15.39], [2.35, 1.66, 17.05], [2.35, 4.98, 17.05], [0.0, 0.0, 18.71], [0.0, 3.32, 18.71], [2.35, 0.0, 18.71], [2.35, 4.98, 20.37], [2.35, 1.66, 20.37], [0.0, 3.32, 22.04], [0.0, 0.0, 22.04], [2.35, 3.32, 22.04], [2.35, 1.66, 23.7], [2.35, 4.98, 23.7], [0.0, 0.05, 25.3], [4.69, 3.3, 25.38], [2.35, 6.62, 25.36], [2.35, 4.86, 26.84], [2.35, 1.53, 27.13], [4.7, 3.1, 29.14], [4.7, 6.62, 28.19], [2.35, 3.36, 29.43], [2.35, 5.88, 29.71], [2.34, 4.42, 42.74], [4.69, 6.18, 42.74], [4.69, 2.77, 42.62], [2.34, 1.18, 42.62], [4.69, 1.18, 40.61], [2.34, 2.78, 40.61], [2.34, 6.15, 40.66], [4.69, 4.45, 40.66], [2.34, 4.48, 38.48], [4.68, 6.13, 38.48], [4.69, 2.83, 38.48], [2.34, 1.13, 38.48], [4.68, 1.19, 36.35], [2.33, 2.79, 36.34], [2.34, 6.16, 36.39], [4.68, 4.44, 36.37], [2.34, 4.42, 34.23], [4.69, 6.14, 34.27], [4.68, 2.84, 34.15], [2.34, 1.19, 34.24], [4.69, 1.07, 32.08], [2.35, 3.11, 31.33], [2.34, 6.1, 32.4], [4.69, 4.61, 32.23]], "relaxed_positions_A": [[2.34, 5.43, 7.66], [4.69, 3.08, 8.7], [4.69, 6.52, 9.01], [2.34, 3.47, 8.72], [2.35, 1.42, 10.18], [2.35, 4.7, 10.69], [4.7, 0.04, 12.09], [4.69, 3.27, 12.15], [2.35, 6.62, 12.08], [2.35, 4.98, 13.73], [2.35, 1.66, 13.73], [0.0, 3.32, 15.39], [0.0, 0.0, 15.39], [2.35, 3.32, 15.39], [2.35, 1.66, 17.05], [2.35, 4.98, 17.05], [0.0, 0.0, 18.71], [0.0, 3.32, 18.71], [2.35, 0.0, 18.71], [2.35, 4.98, 20.37], [2.35, 1.66, 20.37], [0.0, 3.32, 22.04], [0.0, 0.0, 22.04], [2.35, 3.32, 22.04], [2.35, 1.66, 23.7], [2.35, 4.98, 23.7], [-0.0, 0.03, 25.31], [4.7, 3.3, 25.38], [2.35, 6.62, 25.36], [2.35, 4.87, 26.87], [2.35, 1.53, 27.1], [4.69, 3.17, 29.15], [4.7, 6.63, 28.21], [2.35, 3.45, 29.47], [2.35, 5.97, 29.77], [2.35, 4.39, 42.78], [4.7, 6.15, 42.77], [4.7, 2.74, 42.66], [2.35, 1.15, 42.66], [4.69, 1.15, 40.65], [2.34, 2.75, 40.65], [2.34, 6.12, 40.7], [4.69, 4.42, 40.7], [2.34, 4.45, 38.52], [4.69, 6.09, 38.52], [4.69, 2.8, 38.52], [2.34, 1.1, 38.52], [4.69, 1.17, 36.4], [2.34, 2.75, 36.43], [2.34, 6.14, 36.42], [4.69, 4.39, 36.41], [2.34, 4.34, 34.3], [4.69, 6.12, 34.37], [4.69, 2.82, 34.21], [2.34, 1.21, 34.3], [4.69, 1.06, 32.18], [2.35, 3.22, 31.37], [2.34, 6.05, 32.5], [4.69, 4.66, 32.3]], "largest_force_eV_per_A": 0.041}, "notes_on_the_results": {"warnings": ["The slab of Ca₃PN carries a field, by which its levels are put 0.42 eV lower at the interface than in its middle. The values are less sure for that.", "Alone, the slab of Ca₃PN has states deep in its gap, as a face that isn't fully reconstructed does. Its bare levels, the dipole and the work may therefore be far from a real surface's, and so may the line-up where the crystals hardly bond."]}, "run_times": ["structure search with the learned potential PET-MAD and D3 (59 atoms): 133 s on 16 vCPUs (AMD EPYC).", "r²SCAN+rVV10 potentials and edges of a bulk crystal in our DFT code (5 atoms): 4 s on 16 vCPUs (AMD EPYC).", "HSE06 band edges of a bulk crystal in our DFT code (5 atoms): 7 s on 16 vCPUs (AMD EPYC).", "r²SCAN+rVV10 relaxation of a slab in our DFT code, 3 runs (24 to 59 atoms): 90 to 340 s each on 16 vCPUs (Intel Xeon).", "r²SCAN+rVV10 single point of a slab in our DFT code, 3 runs (24 to 59 atoms): 49 to 665 s each on 16 vCPUs (Intel Xeon)."]}